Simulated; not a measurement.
{"property": "local vibrational modes of a defect", "host": "Hf₀.₅Zr₀.₅O₂ in hafnia's polar orthorhombic form, with Hf and Zr in alternate (001) planes", "formula": "HfZrO4", "defect": "N on a site of O paired with Sc on a site of Hf", "symbol": "N_O–Sc_Hf", "charge": "+1", "space_group_of_the_host": "Pc", "series": ["Local modes of N on a site of O paired with another defect, in Hf₀.₅Zr₀.₅O₂ in hafnia's polar orthorhombic form, with Hf and Zr in alternate (001) planes", "Local modes of N_O–Sc_Hf in Hf₀.₅Zr₀.₅O₂ in hafnia's polar orthorhombic form, with Hf and Zr in alternate (001) planes, by charge", "Local modes of N_O–Sc_Hf(+1) across hosts"], "method": "Every value is calculated by DFT, and not measured, in the plane-wave PAW program VASP 6.6.1, and is in the meta-GGA r²SCAN unless it's under another method's name. The cell has 96 sites, on the lattice of r²SCAN in our DFT code, with one mean-value k-point, a cutoff of 500 eV and the PAW files Hf_sv_GW, N_GW_new, O_GW_new, Sc_sv_GW and Zr_sv_GW. Its charge has a uniform background, and its forces no correction for that. Each run began with a rough one in PBEsol, from neutral atoms, whose mismatch in charge can set off a BRMIX warning there. The form and spin that it starts from were the lowest at this charge in HSE06, in a search of many sites, shapes and spins in our DFT code, on an earlier build, in which this charge is stable for some Fermi levels. That leaves out states whose carrier spreads into the host's bands. Such a search misses a lower form in about 4% of cases. r²SCAN relaxed that start, and moved the light atom (N#1) by ±0.02 Å along three axes. The other force constants began as the perfect supercell's in r²SCAN, with guessed springs for new bonds. Those that a local mode needs were then calculated, by further moves along it, until at least 95% of it lay along calculated moves. That analysis is by our own code. To compare methods, the screened hybrid HSE06 and the GGAs PBEsol and RPBE were each set to relax the defect in that cell, and to move it there along the highest of those modes, up to three (only the highest of a degenerate set), allowing for a small change in their shape. All keep that one lattice. Each method's own would change its values. There is no dispersion term, spin–orbit coupling, temperature or zero-point expansion of the lattice.", "lab_check": "For modes of heavier atoms, r²SCAN passed a check against 45 measured lines in semiconductors, with none in an oxide. It found no mode for one. Its harmonic values of the rest were 2.0% off on average and 9% at worst, and its changes between defects in one host were 8% off, with the right sign in 269 of the 270 that were over 3%. HSE06 was about 2% off, and PBEsol and RPBE 3 to 4% too low. Over both H and heavier atoms, 45 isotope shifts were 4.6% off. Most of the measured lines were read in abstracts, reviews and tables, and no mode in a gap of the host's bands was among them.", "known_error": "In 95 defects in oxides, nitrides and other crystals with wide gaps, a cell of about twice this size changed local modes by 0.5% on average and 2.6% at most, but for one that relaxed otherwise. A 2×2×2 k-mesh changed those of about 120 defects by 0.2% on average and 3% at most. Harder PAW files at 950 eV changed 115 defects' modes by 0.5% on average and 7% at most. Moving every atom changed three defects' by at most 0.2%. A mode near a band's edge can count as local in one cell and not in another, and one can be missed if it's weakly localised, above all in a gap, or if it lies mostly on a displaced neighbour. Under 1,000 cm⁻¹ HSE06's values, which come from its forces, are now and then rough. ", "definitions": "A local mode here lies outside the perfect crystal's phonon bands (over 1% above their top, or in a gap and 2.5% clear of them), and has at least 30% of its kinetic energy on the light atoms and their neighbours. The defect's other atoms may have modes of their own, which are given apart, and only where they were calculated and lie over 2% above the bands. The point group is that of the atoms within about 3 Å of the defect, to 0.05 Å. Modes that it makes degenerate are given as one, at their mean, since the cell's shape and its k-points can split them, and can lower the point group too. Wavenumbers are harmonic unless they're called anharmonic, and are for each element's commonest isotope. Whether a mode shows in infrared absorption or Raman scattering isn't calculated. A light atom's force constants and own wavenumbers are with every other atom held, along its three principal axes, and aren't lines of a spectrum. Its quartiles are those of the wavenumbers among which its kinetic energy along that axis is shared once all atoms move. Inside the host's bands these are rough, since they rest mostly on the perfect crystal's force constants, and are no sharp lines. A small v is a vacancy.", "notes": ["In the search this charge was stable over less than 0.15 eV of Fermi levels in HSE06, so it may not occur in equilibrium."], "structure_in_r²SCAN": {"shape": "One Sc lies 0.34 Å from a 7-fold site of Hf, with 6 O at 2.00 to 2.26 Å and 1 N at 2.09 Å. One N lies 0.95 Å from a 3-fold site of O, with 1 O at 1.40 Å, 1 Sc at 2.09 Å and 1 Zr at 2.21 Å. Those two atoms are 2.09 Å apart.", "point_group": "C1", "atoms_Å": {"N#1": "0.000 0.000 0.000", "O#2": "1.361 -0.305 0.125", "Sc#3": "-0.057 -1.802 1.048", "Zr#4": "-0.262 1.238 -1.817"}, "largest_force_left_eV/Å": 0.007}, "electrons_in_r²SCAN": {"net_spin_μB": 1, "moments_in_the_atoms'_spheres_μB": {"N#1": 0.58, "O#2": 0.1}, "least_gap_within_one_spin_at_the_k_point_eV": 2.0, "energies_of_other_net_spins_above_it_unrelaxed_eV": {"3 μB": 4.13}}, "top_of_the_host's_phonon_bands_in_r²SCAN": "784 cm⁻¹, from the force constants of a perfect cell of 144 sites. Those lack the long-range field of the longest longitudinal optical waves, which may lie higher, or in a gap. Without that field a gap among the optical bands can also close, and a mode in it then isn't listed.", "local_modes": [{"r²SCAN_wavenumber_cm⁻¹": 958, "degeneracy": 1, "lies": "22% above the host's phonon bands", "motion": "It mainly stretches O#2–N#1.", "shares_of_its_kinetic_energy": {"N#1": 0.53, "O#2": 0.46}, "moves_for_a_longest_of_1": {"N#1": "-0.94 0.27 -0.19", "O#2": "0.85 -0.11 0.11"}, "changes_of_bonds_with_those_moves": {"N#1–O#2": 1.85, "N#1–Sc#3": 0.32, "N#1–Zr#4": -0.44}, "isotopes_in_r²SCAN": [{"change": "¹⁵N in place of ¹⁴N at N#1", "wavenumber_cm⁻¹": 941, "shift_cm⁻¹": -17.1}, {"change": "¹⁸O in place of ¹⁶O at O#2", "wavenumber_cm⁻¹": 934, "shift_cm⁻¹": -24.4}], "by_method_cm⁻¹": {"r²SCAN": 958, "HSE06": 1039, "PBEsol": 985, "RPBE": 943}, "methods'_range_as_%_of_their_mean": 9.8}], "light_atoms_in_r²SCAN": [{"atom": "N#1", "neighbours_Å": {"O#2": 1.4, "Sc#3": 2.085, "Zr#4": 2.215}, "principal_axes": [{"axis": "-0.81 0.45 -0.37", "force_constant_eV/Å²": 27.9, "own_wavenumber_cm⁻¹": 736, "quartiles_cm⁻¹": [250, 740, 960]}, {"axis": "0.58 0.61 -0.54", "force_constant_eV/Å²": 19.8, "own_wavenumber_cm⁻¹": 620, "quartiles_cm⁻¹": [560, 650, 700]}, {"axis": "0.02 0.65 0.76", "force_constant_eV/Å²": 5.58, "own_wavenumber_cm⁻¹": 329, "quartiles_cm⁻¹": [260, 310, 380]}]}], "bonds_by_method_Å": {"N#1–O#2": {"r²SCAN": 1.4, "HSE06": 1.379, "PBEsol": 1.385, "RPBE": 1.404}}, "host_crystal": {"primitive_cell_Å": ["0.0000 5.0511 0.0000", "-0.0077 0.0000 5.0781", "5.2654 0.0000 -0.0080"], "supercell_matrices": {"96 sites": [[0, 0, 2], [1, 2, 0], [-2, 0, 1]]}}, "run_times": ["r²SCAN relaxation, force constants and local modes, in VASP, in the small cell (96 atoms): 6,084 s on 16 vCPUs (AMD EPYC).", "HSE06 relaxation and displacements, in VASP, in the small cell (96 atoms): 14,687 s on 32 vCPUs (Intel Xeon).", "PBEsol relaxation and displacements, in VASP, in the small cell (96 atoms): 2,086 s on 16 vCPUs (Intel Xeon).", "RPBE relaxation and displacements, in VASP, in the small cell (96 atoms): 2,114 s on 16 vCPUs (Intel Xeon).", "r²SCAN single point at another spin, in VASP, in the small cell (96 atoms): 639 s on 16 vCPUs (AMD EPYC)."]}